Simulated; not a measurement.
{"series": "Pairs of As on a site of Ga with a defect on a site of Ga in zinc-blende GaAs, at the charge -1", "what_changes": "the partner", "about": "These values are gathered from the members' own records, and the series may have further members that aren't given here. A pair of members is compared in the methods that have both. The methods disagree on it if two put it in opposite orders, each by more than any stated margin, and it's otherwise too close to tell if one is within that margin. Signs are counted likewise. A percentage is null where the mean size is within the margin. Agreement between methods doesn't show that they're right.", "quantities": [{"quantity": "the relaxation volume with the Fermi level tied to the valence band's edge, in Å³", "methods_and_checks": ["Plane-wave PAW DFT, from supercells' stresses, with each method on its own lattice. Against measurements, and as a share of their mean size, HSE06 missed the volumes of 12 dopants in Si, Ge, GaAs and diamond by 20% on average, the pressure shifts of 16 levels in Si, Ge, GaAs and InP by 19%, and the traceless dipoles of 6 defects in Si and diamond by 26%, with every clear sign right. Most of those levels' shifts are largely the band's own. No other host was checked, and so no oxide or nitride."], "members": [{"member": "Be on a site of Ga", "HSE06": -2.9, "DD-r²SCAN": -1.6, "r²SCAN": -1.7}, {"member": "Cu on a site of Ga", "HSE06": 2.0, "DD-r²SCAN": 2.0, "r²SCAN": 2.0}, {"member": "Mg on a site of Ga", "HSE06": 17.4, "DD-r²SCAN": 17.9, "r²SCAN": 18.0}, {"member": "Zn on a site of Ga", "HSE06": 10.1, "DD-r²SCAN": 10.0, "r²SCAN": 9.9}, {"member": "a vacancy of Ga", "HSE06": -14.9, "DD-r²SCAN": -13.2, "r²SCAN": -13.6}], "agreement": {"margin": 0.7, "all methods": {"on_each_member's_sign": {"agree": 5, "disagree": 0}, "on_each_pair's_order": {"agree": 10, "disagree": 0}}, "DD-r²SCAN against HSE06": {"on_each_member's_sign": {"agree": 5, "disagree": 0}, "on_each_pair's_order": {"agree": 10, "disagree": 0}, "mean_difference": 0.68, "mean_absolute_difference_as_percent_of_the_mean_size": 7.6, "mean_absolute_difference_in_changes_between_members_as_percent_of_their_mean_size": 6.3}, "r²SCAN against HSE06": {"on_each_member's_sign": {"agree": 5, "disagree": 0}, "on_each_pair's_order": {"agree": 10, "disagree": 0}, "mean_difference": 0.58, "mean_absolute_difference_as_percent_of_the_mean_size": 7.0, "mean_absolute_difference_in_changes_between_members_as_percent_of_their_mean_size": 5.4}}}]}